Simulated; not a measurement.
{"formula": "AuTeCl8", "space_group": "P-1", "property": "Bader charges", "method": {"name": "r²SCAN+rVV10, with Bader's analysis of the density", "program": "our DFT code", "known_error": "In our tests on over 100 crystals, our DFT code's and VASP's mean charges of an element differed by 0.01 e in the median, and by about 0.3 e at most, in perchlorates, where our DFT code's match a calculation with all the electrons."}, "notes": ["Sites are numbered by element in the order of the structure's list, and are given only where an element's atoms differ by 0.05 e or more.", "A Bader charge is not an oxidation state: in a salt it's usually smaller, and in an alloy it also counts how the atoms share the space.", "Our own script averages the atoms' charges, and gives any maximum of the density on a bond between two like atoms of a non-metal or metalloid to those atoms.", "The values leave out spin–orbit coupling."], "caution": "The crystal's structure or ground state is in some doubt; see the notes after the results.", "values": {"mean_charges_e": {"Au": 0.83, "Te": 1.87, "Cl": -0.34}, "charges_of_unlike_sites_e": {"Cl1": -0.35, "Cl2": -0.03, "Cl3": -0.37, "Cl4": -0.38, "Cl5": -0.33, "Cl6": -0.42, "Cl7": -0.41, "Cl8": -0.42}, "mean_basin_volumes_Å3": {"Au": 20.3, "Te": 18.7, "Cl": 29.8}}, "structure": {"cell": {"a": 7.444, "b": 8.474, "c": 9.324, "alpha": 86.26, "beta": 72.26, "gamma": 83.6}, "sites": [["Au", "2i", -0.0013, 0.391, 0.1911], ["Te", "2i", 0.3895, 0.2398, 0.7748], ["Cl", "2i", 0.0765, 0.3884, 0.662], ["Cl", "2i", 0.0804, 0.0827, 0.4364], ["Cl", "2i", 0.0748, 0.1678, 0.0467], ["Cl", "2i", 0.2909, 0.577, 0.857], ["Cl", "2i", 0.2821, 0.3496, 0.2407], ["Cl", "2i", 0.3675, 0.9831, 0.7088], ["Cl", "2i", 0.3733, 0.8261, 0.1101], ["Cl", "2i", 0.3977, 0.6908, 0.4561]], "relaxed_in": "r²SCAN+rVV10", "starting_structure": "a guess, made by putting other elements into another crystal's structure, and relaxing or resizing it with learned potentials"}, "ground_state": {"method": "r²SCAN+rVV10", "program": "our DFT code", "energy_above_hull_meV_per_atom": 5, "magnetic_order": "none"}, "notes_on_the_results": {"notes": ["The remaining notes are on the crystal's structure and ground state.", "In our tests on crystals of molecules, so narrow a gap in r²SCAN+rVV10 was typically 25 to 40% narrower than HSE06's."]}, "run_times": {"this_property": ["Our DFT code, r²SCAN+rVV10 single point with Bader charges (20 atoms, 72 k-points): 34 s on 16 vCPUs (Intel Xeon)."]}}